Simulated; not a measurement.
{"title": "Ordered monolayers of R–COOH (R = benzyl) on bare rutile TiO₂(110)", "method": "Plane-wave PAW DFT in VASP 6.6.1, at 0 K with no vibrations. rev-vdW-DF2 relaxed the structures, and r²SCAN+rVV10, optB88-vdW and BEEF-vdW are single points on those. The three vdW-DFs use VASP's recommended PAW datasets at 500 eV, and r²SCAN+rVV10 harder ones at 600 eV. The single points have real-space projectors, a dipole correction and on a metal a finer mesh of k-points than the relaxations. Smearing is Gaussian, of 0.15 eV on a metal and otherwise 0.03, and energies are extrapolated to none. At each density, rigid molecules with extended chains were packed from random starts, the learned potential PET-MAD-S with D3 relaxed and varied the best of those, and DFT relaxed the lowest few. The free molecule is the lowest of up to four conformers, with its chain extended. A second search on the potential began from the lowest arrangements of the heads and their protons that it had found with ethyl tails.", "known_errors": "This kind of calculation missed our marks against measured monolayers, each of which was compared at its measured density, or else at the one with the lowest energy per molecule. For 33 layers the change of work function was off by 0.5 to 0.6 eV (69 to 87%, by the functional), mostly too negative, which is about as poor as guessing one value. Only 8 of those were measured from a clean face, and there rev-vdW-DF2 was off by 0.4 eV (56%). The tilts of 22 were off by 23° (109%), mostly too large. The thicknesses of 13 were off by 18%, and the densities of 18 by 19%, both mostly too small. The energies are unchecked. A second, harder search of 55 random layers found a packing over 0.1 eV lower for 3 of them, by up to 0.3 eV (16%). It moved their changes of work function, which depend strongly on the packing, by about 0.14 eV (12%) on average, and by up to 1.6 eV. Finer k-points moved 16 layers' energies by at most 0.02 eV (0.3% on average). The layer is a perfect crystal with at most three molecules in its cell, on a flat face. So small a cell can space the heads unevenly, which overstates a layer's crowding. A real layer has disordered chains, domains and pinholes, and may rebuild the face, as thiolates do on Cu, Ag and Au by binding adatoms. The search started from the stated form of the head, with acidic protons free to move, so another form may be lower. No barrier to forming the layer, or to its falling apart, was calculated. The energies leave out the entropy that a gas loses on binding, and any solvent, so they don't by themselves say which density forms. ", "face": {"name": "bare rutile TiO₂(110)", "made": "The slab was cut from the bulk crystal, with 3 trilayers, of which the lowest is held. Its back has split water, which stands in for the crystal below. It keeps the lattice constants of r²SCAN+rVV10, and was relaxed again in each layer's own cell.", "caveat": "Binding on this face swings with the number of layers. On the bare slab, split water is bound about 0.1 eV (8%) more strongly than the mean for six and seven layers, and NH₃ within 2% of it. The slab's highest filled level lies in its lower half, about 0.3 eV inside the upper half's gap."}, "molecule": {"formula": "C₈H₈O₂", "smiles": "OC(=O)Cc1ccccc1", "R": "benzyl"}, "equation": "R–COOH → RCOO* + H*", "notation": "* marks what is on the face, and a negative energy is downhill from the clean face and the gas. The H* is on one of the face's anions. A tilt is from the face's normal, and the thickness runs from the clean face's highest atom to each molecule's highest, both other than H, and is averaged over the cell's molecules. The change of work function is that of the vacuum level over the face, against that under the slab. It leaves out band bending.", "layers": [{"molecules_per_nm²": 5.23, "area_per_molecule_Å²": 19.1, "molecules_in_the_cell": 2, "k_points": "3×3", "energy_of_the_equation_per_molecule_eV": {"rev-vdW-DF2": -1.54, "r²SCAN+rVV10": -1.74, "optB88-vdW": -1.82, "BEEF-vdW": -0.9}, "energy_per_area_in_rev-vdW-DF2_eV_per_nm²": -8.1, "change_of_work_function_eV": {"rev-vdW-DF2": -1.86, "r²SCAN+rVV10": -1.9, "optB88-vdW": -1.86, "BEEF-vdW": -1.78}, "tilt_of_each_tail_degrees": [44, 39], "thickness_Å": 7.1, "each_molecule's_bonds_to_the_face_Å": ["O–Ti 2.04, O–Ti 2.09", "none"], "packings_relaxed_with_the_potential": 476, "DFT's_other_packings_above_it_eV_per_molecule": [0.08, 0.08, 0.26], "notes_on_the_results": {"doubts": ["Not every molecule has a bond to the face, going by distances.", "Protons moved as it relaxed. In each cell the molecules have given 1 to the face, where by the equation they give 2. The values are of the relaxed structure."]}}, {"molecules_per_nm²": 3.49, "area_per_molecule_Å²": 28.7, "molecules_in_the_cell": 2, "k_points": "2×3", "energy_of_the_equation_per_molecule_eV": {"rev-vdW-DF2": -2.01, "r²SCAN+rVV10": -2.24, "optB88-vdW": -2.3, "BEEF-vdW": -1.45}, "energy_per_area_in_rev-vdW-DF2_eV_per_nm²": -7.0, "change_of_work_function_eV": {"rev-vdW-DF2": -1.01, "r²SCAN+rVV10": -1.01, "optB88-vdW": -1.0, "BEEF-vdW": -0.91}, "tilt_of_each_tail_degrees": [56, 61], "thickness_Å": 5.4, "each_molecule's_bonds_to_the_face_Å": ["O–Ti 2.06", "O–Ti 2.03, O–Ti 2.07"], "packings_relaxed_with_the_potential": 473, "DFT's_other_packings_above_it_eV_per_molecule": [0.01, 0.05]}, {"molecules_per_nm²": 2.61, "area_per_molecule_Å²": 38.3, "molecules_in_the_cell": 1, "k_points": "3×3", "energy_of_the_equation_per_molecule_eV": {"rev-vdW-DF2": -2.19, "r²SCAN+rVV10": -2.47, "optB88-vdW": -2.47, "BEEF-vdW": -1.61}, "energy_per_area_in_rev-vdW-DF2_eV_per_nm²": -5.7, "change_of_work_function_eV": {"rev-vdW-DF2": -1.76, "r²SCAN+rVV10": -1.79, "optB88-vdW": -1.76, "BEEF-vdW": -1.67}, "tilt_of_each_tail_degrees": [74], "thickness_Å": 4.5, "each_molecule's_bonds_to_the_face_Å": ["O–Ti 2.06, O–Ti 2.11"], "packings_relaxed_with_the_potential": 207, "DFT's_other_packings_above_it_eV_per_molecule": [0.02, 0.07]}], "between_the_densities": {"molecules_per_nm²_with_the_lowest_energy_per_molecule": {"rev-vdW-DF2": 2.61, "r²SCAN+rVV10": 2.61, "optB88-vdW": 2.61, "BEEF-vdW": 2.61}, "one_density_is_within_0.05_eV_of_the_lowest_in_every_method": true, "energy_of_each_added_molecule_eV": {"from 2.61 to 3.49 per nm²": {"rev-vdW-DF2": -1.5, "r²SCAN+rVV10": -1.5, "optB88-vdW": -1.8, "BEEF-vdW": -1.0}, "from 3.49 to 5.23 per nm²": {"rev-vdW-DF2": -0.6, "r²SCAN+rVV10": -0.7, "optB88-vdW": -0.9, "BEEF-vdW": 0.2}}, "note": "An added molecule's energy is a small difference between two layers, which magnifies their errors several times."}, "structure_of_one_layer": {"molecules_per_nm²": 3.49, "cell_Å": [[-8.591, 1.743, 0.0], [1.449, -6.973, 0.0], [0.0, 0.0, 36.0]], "atoms_Å": ["O -8.49 1.58 1.39 held", "H -6.45 -4.73 1.00 held", "O -4.30 0.87 2.00 held", "H -3.32 -5.46 1.43 held", "Ti -4.76 -3.49 3.27 held", "Ti -1.66 -5.23 3.27 held", "O -1.94 0.15 3.27 held", "O -2.82 -3.64 3.27 held", "O -4.30 0.87 4.54 held", "O -8.56 1.72 5.31", "Ti -4.27 0.84 6.58", "Ti -3.54 -2.64 6.54", "O -2.39 -4.22 6.57", "O -0.89 -6.27 6.52", "O -8.58 1.75 7.86", "O -4.22 0.82 8.54", "Ti -8.54 1.69 9.81", "Ti -1.62 -5.29 9.75", "O -1.89 0.11 9.99", "O -2.80 -3.70 9.83", "O -4.24 0.83 11.14", "O -4.66 -3.65 1.39 held", "H -4.07 -2.98 1.00 held", "O -0.47 -4.36 2.00 held", "H -0.94 -3.72 1.43 held", "Ti -2.38 -1.74 3.27 held", "Ti 0.72 -3.49 3.27 held", "O -6.70 -3.33 3.27 held", "O -0.44 -1.90 3.27 held", "O -0.47 -4.36 4.54 held", "O -4.73 -3.51 5.31", "Ti -0.43 -4.37 6.59", "Ti -1.16 -0.88 6.54", "O -0.01 -2.48 6.58", "O -7.10 -2.78 6.52", "O -4.76 -3.48 7.86", "O -0.43 -4.44 8.54", "Ti -4.72 -3.52 9.80", "Ti -7.75 -1.77 9.91", "O -6.69 -3.37 9.82", "O -0.38 -1.92 9.80", "O -0.50 -4.30 11.15", "O -2.28 -1.90 1.39 held", "H -1.69 -1.24 1.00 held", "O -6.68 -0.87 2.00 held", "H -7.15 -0.23 1.43 held", "Ti 0.00 0.00 3.27 held", "Ti -5.49 0.00 3.27 held", "O -4.32 -1.59 3.27 held", "O -5.20 -5.38 3.27 held", "O -6.68 -0.87 4.54 held", "O -2.35 -1.77 5.31", "Ti -6.65 -0.89 6.61", "Ti -5.93 -4.38 6.56", "O -6.21 1.01 6.58", "O -4.71 -1.04 6.53", "O -2.37 -1.74 7.88", "O -6.61 -0.93 8.54", "Ti -2.34 -1.79 9.81", "Ti -5.50 -0.05 9.95", "O -4.26 -1.64 9.95", "O -5.14 -5.43 9.75", "O -6.65 -0.90 11.09", "O -2.11 -2.08 11.83", "C -2.24 -1.35 12.90", "O -2.99 -0.35 13.00", "C -1.40 -1.78 14.10", "C -2.06 -2.88 14.91", "C -2.89 -2.55 15.99", "C -3.45 -3.56 16.78", "C -3.18 -4.90 16.50", "C -2.36 -5.23 15.42", "C -1.80 -4.23 14.63", "H -1.26 -0.89 14.73", "H -0.42 -2.11 13.73", "H -3.10 -1.50 16.21", "H -4.10 -3.29 17.61", "H -3.61 -5.69 17.12", "H -2.15 -6.27 15.17", "H -1.14 -4.50 13.80", "O -6.42 3.22 11.80", "C -7.30 2.52 12.42", "O -8.23 1.85 11.84", "C -7.20 2.48 13.92", "C -7.72 3.73 14.60", "C -8.56 3.62 15.72", "C -8.97 4.76 16.41", "C -8.54 6.02 16.00", "C -7.71 6.14 14.88", "C -7.31 5.00 14.18", "H -6.13 2.37 14.17", "H -7.74 1.60 14.29", "H -8.89 2.63 16.05", "H -9.63 4.66 17.27", "H -8.85 6.92 16.55", "H -7.36 7.11 14.54", "H -6.66 5.11 13.31", "H -3.74 0.30 11.90", "H -1.03 -3.61 11.65"]}, "run_times": ["rev-vdW-DF2 relaxation of a molecule in VASP, with the learned potential PET-MAD-S choosing the steps, 2 runs (18 atoms): 328 to 359 s each on 32 vCPUs (AMD EPYC).", "single points of a molecule in VASP, in rev-vdW-DF2, optB88-vdW, BEEF-vdW (18 atoms): 261 s on 32 vCPUs (Intel Xeon).", "single points of a molecule in VASP, in r²SCAN+rVV10 (18 atoms): 386 s on 32 vCPUs (AMD EPYC).", "search over packings with the learned potential PET-MAD-S and D3, 12 runs (64 to 99 atoms): 631 to 2,018 s each on 32 vCPUs (AMD EPYC).", "rev-vdW-DF2 relaxation in VASP, with the learned potential PET-MAD-S choosing the steps, 13 runs (60 to 99 atoms): 316 to 933 s each on 32 vCPUs (AMD EPYC, Intel Xeon).", "rev-vdW-DF2 relaxation in VASP, with the learned potential PET-MAD-S choosing the steps, 4 runs (42 atoms): 455 to 1,037 s each on 16 vCPUs (AMD EPYC, Intel Xeon).", "single points in VASP, in rev-vdW-DF2, optB88-vdW, BEEF-vdW, 4 runs (60 to 99 atoms): 373 to 512 s each on 32 vCPUs (AMD EPYC, Intel Xeon).", "single points in VASP, in r²SCAN+rVV10, 5 runs (42 to 99 atoms): 685 to 1,223 s each on 32 vCPUs (AMD EPYC).", "single points in VASP, in rev-vdW-DF2, with spin, 3 runs (60 to 99 atoms): 266 to 433 s each on 32 vCPUs (AMD EPYC).", "single points in VASP, in rev-vdW-DF2, optB88-vdW, BEEF-vdW (42 atoms): 570 s on 16 vCPUs (AMD EPYC).", "search over packings with the learned potential PET-MAD-S and D3, 6 runs (53 to 60 atoms): 231 to 595 s each on 16 vCPUs (AMD EPYC, Intel Xeon)."]}